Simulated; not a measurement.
{"material": "C2/m In₂Ge₂O₇(010) on Fddd SrN₆(113)", "family": "junctions of semiconductors and insulators", "design": {"substrate": "SrN6", "film": "In2Ge2O7", "fit": 1}, "method": "One abrupt interface between two stoichiometric slabs in vacuum, at 0 K, with the film strained to the substrate. Indices are on the axes of each space group's standard setting. Each crystal was relaxed beforehand in r²SCAN+rVV10 in VASP. The learned potential PET-MAD ranked its faces and endings, and with D3 chose the arrangement, and but for magnetic metals and some other magnets set the film's thinning and inner displacements and each slab's far face, which DFT holds as they are. r²SCAN+rVV10 in our DFT code (PAW, 480 eV, dipole correction) relaxed up to 6 Å on each side of the interface, and the same atoms of each slab alone, for up to three pairs of endings. The values are those of the pair with the highest work of separation less the cost of its two cuts, which is the potential's less what the bare slabs gain in DFT. Band edges are those of the unstrained bulk crystals in HSE06, plus any spin–orbit shift from r²SCAN in VASP, lined up by the atoms' potentials in each slab's middle, and followed to the interface along any field there.", "check_against_measurements": {"summary": "The valence offsets were compared with published measurements on 103 pairs, whatever face was measured, and the conduction offsets on 40, many of them derived from measured gaps. They were 0.91 and 0.93 eV off (root mean square). Half of the valence offsets were within 0.38 eV, but 19 missed by over 1 eV, and the worst by 3.9 eV. Sorted afterwards, those with a face that is said to be made neutral by a partly filled plane, or with a warning of a field, did no better than predicting no change, and those with a gap of over 6 eV were about 1.2 eV off. The work and the dipole are unchecked. About a fifth of the library was added after this comparison: most of its magnets, ordered alloys and semimetals, every crystal of over 24 atoms, and those with Pr, Nd or a noble gas.", "properties": {"valence offset": {"bar": "missed, with a mean error in a change of 0.92 eV, against a bar of 0.35 and 1.76 for predicting no change", "least_change_taken_as_resolved": "0.95 eV"}, "conduction offset": {"bar": "missed, with a mean error in a change of 0.70 eV, against a bar of 0.35 and 1.42 for predicting no change", "least_change_taken_as_resolved": "0.95 eV"}}}, "known_limit": "Our DFT code often warns that a k-mesh, which is shifted off Γ, lacks the crystal's symmetry. For 107 bulk crystals with that warning, the HSE06 gaps were within 0.1 eV of VASP's. Its effect on the slabs is untested.", "warnings": ["Nothing tests how far the two crystals would react in time, or whether this interface could be grown. Other faces, endings or oxygen contents can give very different values."], "caution": "Some of these results are doubtful; see the notes after them.", "substrate": {"formula": "SrN6", "space_group": "Fddd", "lattice_lengths_A": [6.105, 11.567, 11.611], "face": "(113)", "cells_in_the_ending": 1, "outer_planes_before_relaxing": "N₂, SrN₃ at 0.5 Å, N₂ at 1.0 Å, SrN₃ at 1.6 Å", "on_the_relaxed_bare_face": "each element's outermost atom lies at a depth of 0.0 Å for N and 0.7 Å for Sr", "hse06_gap_eV": 4.91, "r2scan_rvv10_gap_without_spin_orbit_coupling_eV": 4.04, "spin_orbit_coupling_included": true, "bare_ionisation_energy_eV": 6.47, "bare_electron_affinity_eV": 1.56}, "film": {"formula": "In2Ge2O7", "space_group": "C2/m", "lattice_lengths_A": [6.693, 8.808, 4.938], "face": "(010)", "cells_in_the_ending": 1, "outer_planes_before_relaxing": "InO₂, Ge₂O₃ at 1.7 Å", "on_the_relaxed_bare_face": "each element's outermost atom lies at a depth of 0.0 Å for O, 0.2 Å for In and 1.5 Å for Ge", "note": "The lattice lengths are the unstrained crystal's, and the bare levels the strained film's.", "hse06_gap_eV": 3.88, "r2scan_rvv10_gap_without_spin_orbit_coupling_eV": 2.72, "spin_orbit_coupling_included": true, "bare_ionisation_energy_eV": 8.34, "bare_electron_affinity_eV": 4.47}, "fit": "2 cells of In₂Ge₂O₇(010) on 1 of SrN₆(113), with [100] along [1-10], in 65.2 Å² and 194 atoms; the film is strained by +3.5% and −2.5% in the plane and −0.1% along its normal", "values": {"valence_offset_eV": -0.66, "conduction_offset_eV": -1.7, "work_of_separation_J_per_m2": 1.19, "shortest_distance_across_A": 2.27, "interface_dipole_eV": 1.21, "alignment": "staggered (type II), with the lower conduction edge in In₂Ge₂O₇ and the higher valence edge in SrN₆"}, "standard_errors": {}, "definitions": {"valence_offset_eV": "The film's valence edge less the substrate's.", "conduction_offset_eV": "The film's conduction edge less the substrate's.", "work_of_separation_J_per_m2": "The energy to part the interface into two relaxed slabs, with the film still strained.", "shortest_distance_across_A": "The shortest distance between an atom of the substrate and one of the film.", "interface_dipole_eV": "How far joining raises the film's levels against the substrate's, from where a common vacuum level puts them."}, "search": ["the learned potential PET-MAD, with D3's dispersion, relaxed 32 placings, and has a work of separation of 1.12 J/m² for this one", "SrN₆ ends, before relaxing and in one cell of its face, in N₂, SrN₃ at 0.5 Å, N₂ at 1.0 Å, SrN₃ at 1.6 Å", "In₂Ge₂O₇ ends, before relaxing and in one cell of its face, in InO₂, Ge₂O₃ at 1.7 Å"], "other_endings": [], "bonding": "shortest distance across 2.27 Å (In–N, the film's atom first); contacts within 1.17 times their covalent radii and 0.7 Å of both atoms' shortest: In–N 6.1 per nm² at 2.27–2.33 Å, O–Sr 4.6 per nm² at 2.43–2.49 Å", "structure": {"cell_A": [[6.54, 0.0, 0.0], [-2.265, 9.965, 0.0], [0.0, 0.0, 53.76]], "symbols": "N N N N N Sr N N Sr N N N N N N N N N N Sr N N Sr N N N N N N N N N N Sr N N Sr N N N N N N N N N N Sr N N Sr N N N N N N N N N N Sr N N Sr N N N N N N N N N N Sr N N Sr N N N N N In O O Ge Ge O O O O O In In O O Ge Ge O O O O O In In O O Ge Ge O O O O O In In O O Ge Ge O O O O O In In O O Ge Ge O O O O O In In O O Ge Ge O O O O O In In O O Ge Ge O O O O O In In O O Ge Ge O O O O O In In O O Ge Ge O O O O O In In O O Ge Ge O O O O O In", "substrate_atoms": 84, "positions_from_the_learned_potential_A": [[0.22, 3.18, 7.02], [5.66, 2.8, 7.06], [3.61, 7.78, 7.45], [0.49, 7.76, 7.33], [4.55, 2.39, 7.09], [2.03, 9.8, 7.75], [3.91, 6.77, 7.92], [0.73, 6.81, 7.97], [2.47, 3.73, 8.32], [2.08, 1.02, 8.46], [4.21, 5.72, 8.38], [0.95, 5.86, 8.64], [0.99, 0.73, 8.75], [-0.11, 0.47, 9.07], [1.64, 8.82, 10.13], [0.55, 8.45, 10.34], [0.85, 3.28, 10.42], [4.1, 3.24, 10.36], [-0.54, 8.06, 10.51], [-0.81, 5.38, 10.6], [1.08, 2.35, 11.08], [4.34, 2.35, 11.08], [3.86, 9.28, 11.52], [3.52, 6.59, 11.63], [1.31, 1.39, 11.72], [4.58, 1.48, 11.82], [2.43, 6.24, 11.88], [1.33, 5.9, 12.14], [5.37, 4.38, 13.19], [4.27, 4.04, 13.45], [2.16, 8.85, 13.56], [-1.11, 8.87, 13.58], [3.18, 3.69, 13.69], [2.85, 1.01, 13.85], [2.43, 7.93, 14.24], [-0.84, 7.93, 14.24], [1.0, 4.89, 14.63], [0.68, 2.21, 14.79], [2.7, 6.99, 14.89], [-0.57, 7.01, 14.92], [-0.42, 1.85, 15.03], [5.02, 1.52, 15.29], [0.26, 9.96, 16.34], [-0.84, 9.62, 16.6], [-0.69, 4.46, 16.7], [2.58, 4.48, 16.73], [-1.94, 9.27, 16.83], [4.27, 6.58, 16.99], [-0.42, 3.54, 17.38], [2.85, 3.54, 17.38], [4.69, 0.5, 17.78], [2.1, 7.78, 17.94], [-0.15, 2.6, 18.04], [3.12, 2.62, 18.07], [1.0, 7.43, 18.17], [-0.09, 7.09, 18.43], [3.95, 5.57, 19.48], [2.86, 5.26, 19.8], [2.92, 0.08, 19.74], [6.18, 0.05, 20.0], [1.78, 4.91, 20.1], [1.4, 2.19, 20.12], [0.89, 9.2, 20.51], [4.11, 9.07, 20.68], [-0.43, 6.12, 20.96], [5.71, 3.45, 20.82], [1.13, 8.33, 21.26], [4.3, 8.15, 21.37], [4.68, 3.03, 21.17], [3.64, 2.65, 21.56], [0.85, 1.69, 22.6], [0.0, 1.75, 23.39], [4.01, 6.53, 24.65], [1.08, 6.24, 23.21], [5.71, 1.78, 24.23], [2.67, 8.44, 23.76], [4.42, 5.74, 23.88], [1.08, 5.26, 23.85], [3.27, 2.73, 24.36], [3.08, 0.2, 23.74], [4.76, 4.93, 23.12], [1.13, 4.26, 24.44], [-0.17, 9.56, 23.9], [-1.15, 8.94, 24.06], [-0.14, 2.95, 46.52], [3.6, 9.05, 46.74], [1.54, 1.84, 46.74], [2.09, 0.99, 45.29], [3.05, 9.9, 45.29], [3.7, 0.46, 45.71], [-0.87, 9.35, 44.99], [6.01, 1.54, 44.99], [1.89, 1.95, 43.81], [3.24, 8.94, 43.81], [-0.14, 2.95, 43.42], [3.13, 2.95, 42.44], [0.06, 8.95, 42.17], [5.07, 1.93, 42.17], [5.3, 0.94, 40.74], [-0.18, 9.95, 40.74], [0.43, 0.48, 40.74], [2.26, 9.32, 40.74], [2.89, 1.57, 40.74], [5.07, 1.9, 39.28], [0.06, 8.99, 39.28], [3.13, 2.95, 39.06], [-0.14, 2.95, 38.02], [3.33, 8.99, 37.8], [1.8, 1.9, 37.8], [2.03, 0.94, 36.34], [3.09, 9.95, 36.34], [3.7, 0.48, 36.34], [-1.01, 9.32, 36.34], [6.16, 1.57, 36.34], [1.8, 1.9, 34.88], [3.33, 8.99, 34.88], [-0.14, 2.95, 34.66], [3.13, 2.95, 33.62], [0.06, 8.99, 33.4], [5.07, 1.9, 33.4], [5.3, 0.94, 31.94], [-0.18, 9.95, 31.94], [0.43, 0.48, 31.94], [2.26, 9.32, 31.94], [2.89, 1.57, 31.94], [5.06, 1.9, 30.49], [0.06, 8.97, 30.49], [3.12, 2.95, 30.27], [-0.15, 2.95, 29.25], [3.28, 9.0, 28.94], [1.83, 1.92, 28.95], [2.01, 0.98, 27.47], [3.02, 9.93, 27.46], [3.73, 0.68, 27.17], [-0.85, 9.28, 27.6], [6.18, 1.51, 27.59], [1.7, 1.88, 25.99], [3.39, 8.97, 26.05], [-0.07, 3.01, 26.04], [-1.27, 7.94, 46.52], [4.73, 4.07, 46.74], [0.41, 6.82, 46.74], [0.95, 5.97, 45.29], [4.18, 4.91, 45.29], [2.57, 5.44, 45.71], [0.26, 4.37, 44.99], [4.87, 6.52, 44.99], [0.76, 6.93, 43.81], [4.38, 3.96, 43.81], [-1.27, 7.94, 43.42], [2.0, 7.94, 42.44], [1.19, 3.97, 42.17], [3.93, 6.91, 42.17], [4.17, 5.92, 40.74], [0.96, 4.97, 40.74], [-0.7, 5.46, 40.74], [3.39, 4.34, 40.74], [1.76, 6.55, 40.74], [3.94, 6.89, 39.28], [1.19, 4.01, 39.28], [2.0, 7.94, 39.06], [-1.27, 7.94, 38.02], [4.46, 4.0, 37.8], [0.67, 6.89, 37.8], [0.9, 5.92, 36.34], [4.23, 4.97, 36.34], [2.57, 5.46, 36.34], [0.12, 4.34, 36.34], [5.03, 6.55, 36.34], [0.67, 6.89, 34.88], [4.46, 4.01, 34.88], [-1.27, 7.94, 34.66], [2.0, 7.94, 33.62], [1.19, 4.0, 33.4], [3.94, 6.89, 33.4], [4.17, 5.92, 31.94], [0.96, 4.97, 31.94], [-0.7, 5.46, 31.94], [3.39, 4.34, 31.94], [1.76, 6.55, 31.94], [3.94, 6.92, 30.51], [1.19, 3.99, 30.49], [2.01, 7.94, 30.27], [-1.27, 7.94, 29.25], [4.42, 3.96, 28.98], [0.73, 6.9, 28.95], [0.97, 5.97, 27.47], [4.23, 4.89, 27.49], [2.52, 5.18, 27.26], [0.08, 4.42, 27.63], [4.81, 6.55, 27.68], [0.56, 6.89, 26.05], [4.58, 3.94, 26.04], [-1.3, 7.85, 26.08]], "relaxed_positions_A": [[0.22, 3.18, 7.02], [5.66, 2.8, 7.06], [3.61, 7.78, 7.45], [0.49, 7.76, 7.33], [4.55, 2.39, 7.09], [2.03, 9.8, 7.75], [3.91, 6.77, 7.92], [0.73, 6.81, 7.97], [2.47, 3.73, 8.32], [2.08, 1.02, 8.46], [4.21, 5.72, 8.38], [0.95, 5.86, 8.64], [0.99, 0.73, 8.75], [-0.11, 0.47, 9.07], [1.64, 8.82, 10.13], [0.55, 8.45, 10.34], [0.85, 3.28, 10.42], [4.1, 3.24, 10.36], [-0.54, 8.06, 10.51], [-0.81, 5.38, 10.6], [1.08, 2.35, 11.08], [4.34, 2.35, 11.08], [3.86, 9.28, 11.52], [3.52, 6.59, 11.63], [1.31, 1.39, 11.72], [4.58, 1.48, 11.82], [2.43, 6.24, 11.88], [1.33, 5.9, 12.14], [5.37, 4.38, 13.19], [4.27, 4.04, 13.45], [2.16, 8.85, 13.56], [-1.11, 8.87, 13.58], [3.18, 3.69, 13.69], [2.85, 1.01, 13.85], [2.43, 7.93, 14.24], [-0.84, 7.93, 14.24], [1.0, 4.89, 14.63], [0.68, 2.21, 14.79], [2.7, 6.99, 14.89], [-0.57, 7.01, 14.92], [-0.42, 1.85, 15.03], [5.02, 1.52, 15.29], [0.26, 9.96, 16.34], [-0.84, 9.62, 16.6], [-0.69, 4.46, 16.7], [2.58, 4.48, 16.73], [-1.94, 9.27, 16.83], [4.27, 6.58, 16.99], [-0.42, 3.54, 17.38], [2.85, 3.54, 17.38], [4.69, 0.5, 17.78], [2.1, 7.78, 17.94], [-0.15, 2.6, 18.04], [3.12, 2.62, 18.07], [1.0, 7.43, 18.17], [-0.09, 7.09, 18.43], [3.95, 5.57, 19.48], [2.86, 5.26, 19.8], [2.92, 0.08, 19.75], [6.19, 0.07, 20.01], [1.78, 4.93, 20.09], [1.42, 2.21, 20.09], [0.91, 9.21, 20.52], [4.13, 9.09, 20.68], [-0.43, 6.13, 20.93], [5.75, 3.43, 20.86], [1.16, 8.35, 21.28], [4.32, 8.15, 21.37], [4.71, 3.02, 21.18], [3.66, 2.63, 21.53], [0.92, 1.68, 22.6], [0.05, 1.74, 23.36], [3.98, 6.47, 24.7], [1.1, 6.21, 23.19], [5.72, 1.8, 24.16], [2.71, 8.42, 23.67], [4.37, 5.74, 23.86], [1.09, 5.23, 23.82], [3.27, 2.71, 24.32], [3.12, 0.17, 23.75], [4.69, 4.98, 23.04], [1.12, 4.23, 24.43], [-0.12, 9.51, 23.9], [-1.1, 8.88, 24.04], [-0.15, 2.94, 46.5], [3.58, 9.04, 46.72], [1.52, 1.82, 46.72], [2.07, 0.98, 45.26], [3.03, 9.88, 45.26], [3.68, 0.44, 45.68], [-0.89, 9.33, 44.97], [5.99, 1.52, 44.97], [1.87, 1.93, 43.78], [3.23, 8.93, 43.78], [-0.16, 2.94, 43.39], [3.12, 2.94, 42.41], [0.04, 8.94, 42.14], [5.05, 1.92, 42.15], [5.28, 0.92, 40.72], [-0.19, 9.94, 40.71], [0.41, 0.46, 40.71], [2.24, 9.3, 40.72], [2.87, 1.55, 40.71], [5.05, 1.89, 39.26], [0.04, 8.97, 39.25], [3.11, 2.94, 39.04], [-0.15, 2.94, 38.0], [3.31, 8.97, 37.77], [1.78, 1.89, 37.78], [2.01, 0.92, 36.32], [3.08, 9.94, 36.32], [3.68, 0.46, 36.32], [-1.03, 9.3, 36.32], [6.14, 1.55, 36.32], [1.78, 1.89, 34.86], [3.31, 8.97, 34.86], [-0.16, 2.94, 34.64], [3.12, 2.94, 33.6], [0.04, 8.97, 33.37], [5.05, 1.89, 33.38], [5.28, 0.92, 31.92], [-0.19, 9.94, 31.92], [0.41, 0.46, 31.92], [2.24, 9.3, 31.92], [2.87, 1.55, 31.92], [5.05, 1.88, 30.47], [0.05, 8.96, 30.47], [3.11, 2.93, 30.24], [-0.16, 2.93, 29.22], [3.24, 8.99, 28.9], [1.83, 1.9, 28.93], [2.01, 0.97, 27.44], [3.01, 9.93, 27.42], [3.71, 0.67, 27.11], [-0.86, 9.28, 27.58], [6.16, 1.51, 27.57], [1.68, 1.87, 25.96], [3.39, 8.98, 26.0], [-0.09, 3.0, 26.0], [-1.29, 7.92, 46.5], [4.71, 4.06, 46.72], [0.39, 6.8, 46.72], [0.94, 5.96, 45.26], [4.16, 4.9, 45.26], [2.55, 5.43, 45.68], [0.24, 4.35, 44.97], [4.86, 6.51, 44.97], [0.74, 6.91, 43.78], [4.36, 3.95, 43.78], [-1.29, 7.92, 43.39], [1.98, 7.92, 42.41], [1.18, 3.95, 42.14], [3.92, 6.9, 42.15], [4.15, 5.91, 40.72], [0.94, 4.95, 40.71], [-0.72, 5.44, 40.71], [3.37, 4.32, 40.72], [1.74, 6.53, 40.71], [3.92, 6.87, 39.26], [1.18, 3.99, 39.25], [1.98, 7.92, 39.04], [-1.29, 7.92, 38.0], [4.44, 3.99, 37.77], [0.65, 6.87, 37.78], [0.88, 5.91, 36.32], [4.21, 4.95, 36.32], [2.55, 5.44, 36.32], [0.1, 4.32, 36.32], [5.01, 6.53, 36.32], [0.65, 6.87, 34.86], [4.44, 3.99, 34.86], [-1.29, 7.92, 34.64], [1.98, 7.92, 33.6], [1.17, 3.99, 33.37], [3.92, 6.87, 33.38], [4.15, 5.91, 31.92], [0.94, 4.95, 31.92], [-0.72, 5.44, 31.92], [3.37, 4.32, 31.92], [1.74, 6.53, 31.92], [3.93, 6.91, 30.49], [1.17, 3.96, 30.48], [1.99, 7.93, 30.23], [-1.28, 7.93, 29.22], [4.42, 3.95, 28.96], [0.72, 6.87, 28.94], [0.97, 5.94, 27.45], [4.22, 4.87, 27.47], [2.5, 5.16, 27.26], [0.06, 4.4, 27.61], [4.8, 6.53, 27.65], [0.56, 6.88, 26.04], [4.55, 3.9, 26.02], [-1.31, 7.84, 26.05]], "largest_force_eV_per_A": 0.074}, "notes_on_the_results": {"warnings": ["The joined cell has rearranged, moving an atom of N in SrN₆ by 2.0 Å, and another search could end elsewhere."]}, "run_times": ["structure search with the learned potential PET-MAD and D3 (194 atoms): 590 s on 16 vCPUs (Intel Xeon).", "r²SCAN+rVV10 potentials and edges of a bulk crystal in our DFT code, 2 runs (11 to 14 atoms): 6 to 7 s each on 16 vCPUs (AMD EPYC).", "HSE06 band edges of a bulk crystal in our DFT code, 2 runs (11 to 14 atoms): 13 to 14 s each on 16 vCPUs (AMD EPYC, Intel Xeon).", "r²SCAN+rVV10 relaxation of a slab in our DFT code, 3 runs (84 to 194 atoms): 61 to 421 s each on 16 vCPUs (AMD EPYC, Intel Xeon).", "r²SCAN+rVV10 single point of a slab in our DFT code, 3 runs (84 to 194 atoms): 32 to 311 s each on 16 vCPUs (Intel Xeon)."]}